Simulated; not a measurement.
{"material": "amorphous Si₆₃Sc₂₇Ti₁₀ oxynitride with 19% N", "family": "silicate, aluminate and oxynitride glasses", "design": {"Al": 0, "Mg": 0, "Sr": 0, "La": 0, "Y": 0, "Sc": 27, "Ta": 0, "Ti": 10, "nitrogen": 19}, "nominal_atomic_percent": {"Si": 23.31, "Sc": 9.99, "Ti": 3.7, "O": 51.03, "N": 11.97}, "method": "One small cell of this glass, which a learned potential quenched from the melt. r²SCAN in the DFT code relaxed the atoms without spin, in a cell whose volume the potential had set, and HSE06 was run on the result. A gap lies between a cell's highest filled and lowest empty levels at Γ, so tail and defect states count. The formation energy is from the elements' crystals and O₂ and N₂ molecules, with no correction. The quench is many orders of magnitude faster than any real melt's, and the glass has no hydrogen or pores, so a deposited film may be denser or lighter. This composition may crystallise, unmix or lose nitrogen when it is really melted.", "check_against_measurements": "None of these values has been checked against measurements.", "atoms_in_the_cell": {"N": 10, "O": 41, "Sc": 8, "Si": 19, "Ti": 3}, "shows_crystalline_order": false, "formation_energy_ev_per_atom": -2.723, "r2scan_gap_ev": 2.908, "hse06_gap_ev": 3.973, "relaxation": {"converged": true, "steps": 7, "energy_change_ev": -0.158, "largest_force_left_ev_per_angstrom": 0.061}, "structure_from_the_learned_potential": {"cubic_cell_side_angstrom": 10.197, "positions_angstrom": {"N": [[8.65, 6.077, 3.188], [6.354, 8.819, 6.067], [8.502, 3.496, 6.0], [1.763, 10.009, 8.658], [9.032, 6.322, 6.778], [7.794, 0.885, 4.844], [7.334, 8.503, 3.66], [4.805, 7.3, 0.456], [2.619, 7.263, 8.479], [7.266, 8.437, 8.532]], "O": [[2.768, 1.076, 3.172], [1.868, 3.357, 2.41], [1.045, 6.186, 2.247], [4.088, 2.515, 1.348], [5.664, 3.308, 6.532], [2.087, 8.371, 3.382], [9.878, 8.445, 2.505], [5.616, 0.638, 8.062], [6.53, 5.611, 5.706], [5.032, 6.092, 8.203], [1.172, 7.456, 6.25], [9.899, 1.089, 7.25], [7.781, 7.733, 1.184], [7.47, 4.902, 8.637], [2.819, 2.461, 7.858], [10.156, 8.12, 8.473], [9.481, 4.039, 1.997], [0.353, 1.223, 2.021], [0.687, 4.144, 7.712], [4.602, 8.712, 8.223], [0.431, 4.833, 4.492], [9.121, 8.915, 5.9], [0.586, 2.21, 9.432], [6.917, 10.072, 0.561], [9.376, 0.251, 9.788], [3.056, 9.902, 5.616], [2.862, 5.231, 6.671], [2.367, 3.97, 9.955], [5.222, 3.334, 9.244], [3.6, 7.409, 5.535], [3.754, 5.062, 1.657], [6.313, 4.836, 0.834], [7.467, 2.602, 10.025], [4.585, 8.68, 3.594], [5.391, 1.255, 3.41], [5.81, 6.252, 2.792], [1.489, 8.197, 0.602], [7.645, 2.204, 2.35], [0.594, 1.999, 4.52], [6.633, 3.441, 4.163], [4.521, 0.114, 1.217]], "Sc": [[3.367, 0.39, 7.441], [7.108, 6.504, 7.576], [4.272, 4.135, 7.584], [9.202, 2.142, 0.985], [5.775, 8.737, 1.822], [5.71, 1.344, 9.984], [5.751, 7.291, 4.643], [7.482, 4.527, 2.557]], "Si": [[1.488, 8.39, 9.158], [8.457, 7.67, 2.71], [9.86, 7.763, 6.834], [6.863, 3.991, 5.734], [2.96, 3.732, 1.268], [1.345, 1.902, 3.062], [10.122, 5.239, 2.989], [0.329, 0.72, 8.714], [7.688, 9.344, 5.116], [6.068, 9.277, 7.668], [1.151, 7.823, 2.171], [4.141, 1.186, 2.358], [2.59, 6.802, 6.765], [4.277, 7.289, 9.032], [1.619, 3.248, 8.673], [6.672, 3.968, 9.626], [3.227, 8.724, 4.509], [5.089, 5.918, 1.367], [6.892, 1.813, 3.713]], "Ti": [[9.925, 4.802, 6.241], [8.164, 8.986, 10.002], [9.328, 1.805, 5.657]]}}, "structure_relaxed_by_dft": {"cubic_cell_side_angstrom": 10.197, "positions_angstrom": {"N": [[8.629, 6.042, 3.139], [6.382, 8.806, 6.114], [8.519, 3.506, 5.99], [1.759, 9.99, 8.658], [9.039, 6.31, 6.728], [7.812, 0.889, 4.894], [7.353, 8.519, 3.691], [4.772, 7.314, 0.408], [2.615, 7.233, 8.423], [7.256, 8.433, 8.57]], "O": [[2.784, 1.07, 3.196], [1.902, 3.343, 2.449], [1.033, 6.183, 2.251], [4.123, 2.529, 1.395], [5.687, 3.299, 6.505], [2.048, 8.399, 3.347], [9.83, 8.409, 2.421], [5.619, 0.652, 8.107], [6.538, 5.62, 5.688], [5.037, 6.097, 8.146], [1.173, 7.404, 6.183], [9.904, 1.084, 7.274], [7.685, 7.733, 1.195], [7.477, 4.929, 8.668], [2.823, 2.461, 7.875], [10.177, 8.088, 8.427], [9.524, 3.984, 2.05], [0.379, 1.213, 2.063], [0.711, 4.153, 7.761], [4.578, 8.726, 8.186], [0.424, 4.867, 4.514], [9.155, 8.92, 5.902], [0.609, 2.185, 9.462], [6.905, 10.102, 0.554], [9.381, 0.23, 9.803], [2.984, 9.898, 5.602], [2.898, 5.213, 6.599], [2.373, 3.941, 9.994], [5.22, 3.366, 9.231], [3.595, 7.425, 5.494], [3.759, 5.078, 1.66], [6.298, 4.883, 0.846], [7.442, 2.663, 10.095], [4.56, 8.747, 3.598], [5.415, 1.256, 3.43], [5.745, 6.398, 2.765], [1.467, 8.171, 0.567], [7.7, 2.121, 2.376], [0.602, 2.012, 4.552], [6.671, 3.436, 4.136], [4.526, 0.13, 1.227]], "Sc": [[3.316, 0.384, 7.42], [7.124, 6.495, 7.564], [4.277, 4.125, 7.535], [9.221, 2.083, 1.021], [5.73, 8.726, 1.809], [5.717, 1.397, 10.002], [5.735, 7.325, 4.647], [7.533, 4.478, 2.497]], "Si": [[1.493, 8.353, 9.121], [8.408, 7.644, 2.7], [9.889, 7.745, 6.798], [6.871, 4.007, 5.703], [2.978, 3.734, 1.3], [1.361, 1.903, 3.109], [10.128, 5.234, 3.008], [0.324, 0.714, 8.736], [7.705, 9.342, 5.155], [6.068, 9.295, 7.707], [1.12, 7.813, 2.137], [4.165, 1.193, 2.385], [2.593, 6.771, 6.704], [4.266, 7.28, 8.978], [1.622, 3.239, 8.708], [6.652, 4.006, 9.638], [3.188, 8.737, 4.482], [5.071, 5.962, 1.358], [6.916, 1.796, 3.734]], "Ti": [[9.944, 4.799, 6.259], [8.129, 8.982, 10.042], [9.338, 1.8, 5.689]]}}, "run_times": ["a learned potential's quench at 7 K/ps in LAMMPS, 4 melts to a run, 4 runs (400 atoms): 3,738 to 4,375 s each on 4 vCPUs (AMD EPYC).", "a learned potential's quench of 6 small cells in LAMMPS (81 atoms): 361 s on 4 vCPUs (AMD EPYC).", "r²SCAN relaxation, 6 runs (79 to 81 atoms): 25 to 68 s each on 16 vCPUs (AMD EPYC, Intel Xeon).", "r²SCAN single point, 6 runs (79 to 81 atoms): 6 to 19 s each on 16 vCPUs (AMD EPYC, Intel Xeon).", "HSE06 single point, 6 runs (79 to 81 atoms): 13 to 21 s each on 16 vCPUs (AMD EPYC)."]}